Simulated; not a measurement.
{"formula": "Lu5Y3O12", "space_group": "I2_12_12_1", "property": "band gap", "method": {"name": "HSE06, without phonons or spin–orbit coupling, but for the values that name the coupling", "program": "dft"}, "notes": ["The change that spin–orbit coupling makes to the gap is from HSE06 made self-consistent with it."], "values": {"band_gap_eV": 5.54, "gap_type": "direct", "valence_top_at": "Γ", "conduction_bottom_at": "Γ", "least_direct_gap_eV": 5.54, "band_gap_with_spin_orbit_eV": 5.51, "least_direct_gap_with_spin_orbit_eV": 5.51}, "structure": {"cell": {"a": 10.451, "b": 10.452, "c": 10.448}, "sites": [["Lu", "4a", 0.2169, 0, 0.25], ["Lu", "4a", 0.7183, 0, 0.25], ["Lu", "4b", 0.25, 0.7181, 0], ["Lu", "4c", 0, 0.25, 0.2828], ["Lu", "4c", 0, 0.25, 0.7809], ["Y", "4b", 0.25, 0.2187, 0], ["Y", "8d", -0.0003, 0.4983, 0.501], ["O", "8d", 0.0966, 0.141, 0.1317], ["O", "8d", 0.1002, 0.3556, 0.6301], ["O", "8d", 0.1302, 0.0993, 0.8552], ["O", "8d", 0.1306, 0.4003, 0.357], ["O", "8d", 0.1412, 0.3717, 0.8986], ["O", "8d", 0.1436, 0.1307, 0.4006]], "relaxed_in": "r²SCAN", "starting_structure": "a guess, made by putting other elements into another crystal's structure, and relaxing or resizing it with learned potentials"}, "ground_state": {"method": "r²SCAN", "program": "dft", "energy_above_hull_meV_per_atom": 2, "band_gap_eV": 4.36, "magnetic_order": "none"}, "notes_on_the_results": {"on_the_method": {"known_error": "In our tests on crystals other than halides to which it gave 4 to 6 eV, HSE06 missed 14 measured band gaps by 0.4 eV on average, nearly always too narrow, and 28 edges of absorption by as much, either way."}}, "run_times": {"this_property": ["HSE06 single point with band energies (40 atoms, 2×2×2 k-mesh, bands at 3 k-points): 89 s on 16 vCPUs (AMD EPYC).", "r²SCAN+SOC single point with band energies (40 atoms, 16 k-points, with a search for the band edges over many further k-points): 78 s on 16 vCPUs (AMD EPYC).", "HSE06+SOC single point with band energies (40 atoms, 2×2×2 k-mesh, bands at 2 k-points): 27 min on 8 vCPUs (AMD EPYC).", "Together these used 4.3 vCPU-hours."]}}